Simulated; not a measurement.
{"property": "structure and energy of a dislocation's core", "host": "InAs", "host_structure": "zinc-blende", "dislocation": "perfect 60° dislocation", "burgers_vector": "1/2⟨110⟩, 4.32 Å long", "line": "⟨110⟩", "glide_plane": "{111}", "form": "In core: glide set, with a 5/7 ring and a single period; As core: another bonding, which relaxed from the start 'glide set, with a 5/7 ring and its core atoms paired along the line' (rings as seen along the line)", "series": "The perfect 60° dislocation by host and by form, and the dislocations of InAs.", "cell": "A periodic cell of 288 atoms, 8.6 Å long along the line, has two straight dislocations of opposite sign. Each lies 21 Å from the nearest other, and the cell was strained to cancel its mean stress, except along the line. They were begun undissociated, and the cell is too small for widely split partials. The two cores are chemically unlike, and can carry opposite charges, which shifts each one's electrostatic potential.", "method": "Plane-wave PAW DFT, at 0 K, with no vibrations or spin–orbit coupling. Every run has a cutoff of 330 eV (the middle of its fade, and below the program's default for many elements), with the DFT code's larger frozen core for As, and Gaussian smearing of 0.01 eV. r²SCAN relaxed the structures, at its own lattice. The values in HSE06 and LAK are single points on those, scaled for LAK to its own volume. Each supercell's energy follows the DFT code's search for lower electronic states, magnetic ones included. Forces are under 0.005 eV/Å on a 1×1×2 k-mesh that is shifted by a quarter step. The final energies and bands are on Γ-centred meshes, of 1×1×6 in r²SCAN and LAK, and 1×1×4 in HSE06.", "search": "Classical potentials, fitted to other crystals of this sort or to this one, relaxed 9527 starts from elasticity, some after heating. DFT relaxed 4 of their low or well-known forms. The learned potential PET-MAD then relaxed 320 random leaps from the lowest, and DFT relaxed 2 of its other forms. Only neutral, stoichiometric cells of this period were tried.", "definition": "Energies are for each Å of one dislocation, as the mean of the two. The excess is over the same atoms in the perfect crystal, and depends on this cell. The core's energy is that less the array's anisotropic elastic energy, such that a lone dipole of width d along x has 2 E_core + 2 K ln(d/b). So it depends on the choice of b as the core's radius. The excess volume is the cell's over the crystal's for the same atoms, at the crystal's length along the line. Forms are compared by the core's energy, with r²SCAN's elastic energies in every method.", "known_errors": "This kind of calculation missed its check against measurements. Only 4 of 11 HSE06 level depths were within a factor of 1.5 (median error 61%), and those of partials in CdTe, ZnSe and GaN, which charge each other in these cells, were 680–850% too deep. r²SCAN matched 9 of 11 imaged forms, no better than guessing, missing AlN's edge and GaN's mixed core. Two spacings in CdTe were 1% and 11% too wide. Energies and bond lengths are unchecked. For the lowest forms of 12 partials and Lomer dislocations, a cell with 1.8 times the atoms changed the core's energy by 0.005 eV/Å (2%) on average, and the array's HSE06 gap by 0.05 eV (5%). Split and metallic cores can change several times as much. In 19 random cases, twice as many leaps from another seed found a lower form twice, by up to 0.015 eV/Å (4%), and once missed the first search's, by 0.07 eV/Å (12%). In 58 tests of r²SCAN, PBEsol and RPBE on small cells, these settings gave forces within 0.5% of those at 600 eV with the default cores.", "doubts": ["Some of these results are doubtful; see the notes after them."], "excess_energy_eV_per_ang": {"r²SCAN": 0.738, "HSE06": 0.758, "LAK": 0.782}, "agreement": "They span 0.044 eV/Å, or 6% of their mean size.", "in_r²SCAN": {"core_energy_eV_per_ang": 0.249, "elastic_energy_eV_per_ang": 0.489, "prefactor_K_eV_per_ang": 0.345, "excess_volume_ang3_per_ang": 0.8, "crystal": {"lattice_ang": {"a": 6.11}, "stiffness_GPa": {"C11": 83, "C12": 45, "C44": 38}}}, "forms": {"energy_over_r²SCAN's_lowest_form_eV_per_ang": {"glide set, with a 5/7 ring and a single period (rings as seen along the line)": {"r²SCAN": 0.0, "HSE06": 0.0, "LAK": 0.0}, "In core: glide set, with a 5/7 ring and a single period; As core: another bonding, which relaxed from the start 'glide set, with a 5/7 ring and its core atoms paired along the line' (rings as seen along the line)": {"r²SCAN": 0.012, "HSE06": 0.01, "LAK": 0.013}, "first core: shuffle set, reconstructed, split or spread over 7 Å; second core: another bonding, which relaxed from the start 'shuffle set, reconstructed', split or spread over 7 Å": {"r²SCAN": 0.108, "HSE06": 0.119, "LAK": 0.128}}, "agreement": "No method puts another form more than 0.005 eV/Å below r²SCAN's lowest.", "starts_that_gave_no_form_of_their_own": {"shuffle set, with a fivefold column": "The two dislocations glided towards each other."}}, "Kohn_Sham_levels": {"about": "In eV above the perfect crystal's valence edge, as the potential at the atoms farthest from the cores places it, and at the mesh's k-points. They include the shifts from the array's strain. Where has_gap is false, bands overlap or are partly filled. bands has up to four filled and four empty ones that reach into the gap (in a magnetic cell each is one spin's), each as its lowest and highest level, its filling, and at its end nearest mid-gap its shares within 2.3 bonds of the In core and the As core (where an even spread gives 0.11).", "r²SCAN": {"crystal's_gap": 0.08, "highest_filled_level": 0.21, "lowest_empty_level": 0.19, "has_gap": false}, "HSE06": {"crystal's_gap": 0.36, "highest_filled_level": 0.3, "lowest_empty_level": 0.38, "has_gap": true, "bands": [[-0.1, 0.1, 1.0, 0.08, 0.19], [0.19, 0.3, 1.0, 0.0, 0.8]]}, "LAK": {"crystal's_gap": 0.26, "highest_filled_level": 0.32, "lowest_empty_level": 0.3, "has_gap": false}}, "structure_in_r²SCAN": {"about": "z is along the line, and y normal to {111}. The atoms nearest to a core are given as element, x, y and z in Å from its middle, and Löwdin charge in e (less the cell's mean). Atoms count as bonded within 1.2 times the crystal's bond, and like ones that share no unlike neighbour within 1.22 times their covalent radii's sum and 1.4 bonds (1.5 if both lack a neighbour). A core is named after the element of most of its oddly bonded atoms.", "cell_ang": [[20.37, -21.25, -0.93], [24.43, 21.25, 0.66], [0.0, 0.0, 8.64]], "In core": {"period_ang": 4.32, "in_8.64_ang_of_line": {"rings_of_3_4_5_or_7_atoms": {"5": 2, "7": 6}, "atoms_without_their_four_usual_neighbours": {"In bonded to 2 As and 1 In": 2, "In bonded to 3 As and 1 In": 2}}, "shortest_and_longest_bonds_ang": {"In–As": [2.57, 2.82], "In–In": [2.77, 2.77]}, "least_and_greatest_bond_angle_deg": [92, 145], "least_and_greatest_Voronoi_volume_percent_over_the_crystal's": [-5.3, 20.5], "electron's_potential_energy_around_it_over_the_far_atoms'_eV": -0.02, "atoms": ["In -0.08 1.09 6.95 0.23", "In -0.08 1.09 2.62 0.23", "As -2.25 -0.25 2.27 -0.28", "As -2.26 -0.25 6.59 -0.28", "In 2.56 0.92 7.75 0.13", "In 2.56 0.92 3.43 0.13", "In -1.44 -2.81 2.69 0.28", "In -1.45 -2.81 7.01 0.28", "As -0.45 3.46 5.87 -0.30", "As -0.45 3.46 1.55 -0.30", "As 0.05 -3.51 0.59 -0.27", "As 0.05 -3.51 4.91 -0.27", "As 3.54 -0.23 5.54 -0.27", "As 3.55 -0.23 1.23 -0.27", "In -3.53 0.71 0.07 0.28", "In -3.54 0.71 4.38 0.28", "In 2.76 -2.80 5.24 0.28", "In 2.76 -2.80 0.92 0.28", "As 3.13 3.47 7.93 -0.28", "In -1.66 4.38 3.72 0.26", "In -1.66 4.38 8.04 0.26", "As 3.13 3.48 3.60 -0.28", "In 1.98 4.40 5.79 0.26", "In 1.98 4.41 1.47 0.26"]}, "As core": {"period_ang": 8.64, "in_8.64_ang_of_line": {"rings_of_3_4_5_or_7_atoms": {"5": 3, "7": 4}, "atoms_without_their_four_usual_neighbours": {"As bonded to 1 As and 2 In": 1, "As bonded to 1 As and 3 In": 1, "As bonded to 2 As and 2 In": 1, "As bonded to 3 In": 1}}, "shortest_and_longest_bonds_ang": {"In–As": [2.57, 2.8], "As–As": [2.46, 2.51]}, "least_and_greatest_bond_angle_deg": [84, 139], "least_and_greatest_Voronoi_volume_percent_over_the_crystal's": [-9.3, 11.5], "electron's_potential_energy_around_it_over_the_far_atoms'_eV": 0.02, "atoms": ["As 0.79 -0.38 0.93 -0.14", "As 0.85 -0.56 3.43 -0.04", "As -1.15 -0.27 7.39 -0.28", "As -1.59 -0.30 3.27 -0.10", "In -2.25 0.74 0.90 0.28", "In -2.51 0.80 5.48 0.24", "In 3.00 0.66 8.62 0.25", "In 3.00 0.86 4.17 0.26", "In 1.34 -2.91 0.48 0.25", "In 1.27 -2.96 4.59 0.25", "In -2.10 -2.70 7.29 0.26", "In -2.17 -2.88 2.96 0.26", "As -1.65 3.37 1.24 -0.27", "As -1.69 3.40 5.56 -0.27", "As -1.07 -3.83 0.76 -0.28", "As -1.10 -3.84 5.11 -0.28", "As 2.42 3.28 8.05 -0.27", "As 2.42 3.43 3.74 -0.27", "As 4.24 -0.11 6.39 -0.26", "In 0.98 4.15 5.86 0.29", "In 0.99 4.15 1.48 0.29", "As 2.45 -3.66 6.85 -0.25", "As 4.44 -0.10 2.14 -0.27", "As 2.61 -3.89 2.55 -0.27", "As -4.93 -0.06 1.05 -0.28"]}}, "notes_on_the_results": {"doubts": ["In r²SCAN this cell has little or no gap, so its energy and structure may depend on the few k-points along the line, and a hybrid's gap or moments there can be false."]}, "run_times": ["r²SCAN relaxations of a clean dipole's atoms and cell, in the DFT code, 6 runs (288 atoms): 38 to 71 s each on one H200.", "r²SCAN single point of a clean dipole, with a search for lower electronic states, in the DFT code (288 atoms): 59 s on one H200.", "HSE06 single point of a clean dipole, with a search for lower electronic states, in the DFT code (288 atoms): 58 s on one H100.", "LAK single point of a clean dipole, with a search for lower electronic states, in the DFT code (288 atoms): 79 s on one H200.", "a search for other forms of the cores, with the learned potential PET-MAD, 2 runs (288 atoms): 566 to 586 s each on 16 vCPUs (AMD EPYC).", "r²SCAN single point of the perfect supercell, with a search for lower electronic states, in the DFT code (288 atoms): 27 s on one H200.", "HSE06 single point of the perfect supercell, with a search for lower electronic states, in the DFT code (288 atoms): 36 s on one H200.", "LAK single point of the perfect supercell, with a search for lower electronic states, in the DFT code (288 atoms): 32 s on one H100."]}